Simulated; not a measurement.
{"formula": "Sr2Te3O8", "space_group": "C2/c", "property": "Bader charges", "method": {"name": "r²SCAN, with Bader's analysis of the density", "program": "our DFT code", "known_error": "In our tests on over 100 crystals, our DFT code's and VASP's mean charges of an element differed by 0.01 e in the median, and by about 0.3 e at most, in perchlorates, where our DFT code's match a calculation with all the electrons."}, "notes": ["A Bader charge is not an oxidation state: in a salt it's usually smaller, and in an alloy it also counts how the atoms share the space.", "Our own script averages the atoms' charges, and gives any maximum of the density on a bond between two like atoms of a non-metal or metalloid to those atoms.", "The values leave out spin–orbit coupling.", "The remaining notes are on the crystal's structure and ground state.", "The gap in r²SCAN is typically 20 to 30% too narrow, by our tests."], "structure": {"cell": {"a": 14.113, "b": 6.149, "c": 13.058, "beta": 95.86}, "sites": [["Sr", "8f", 0.224, 0.1751, 0.3521], ["Te", "4e", 0, 0.8913, 0.25], ["Te", "8f", 0.1394, 0.1481, 0.0737], ["O", "8f", 0.0568, 0.076, 0.3501], ["O", "8f", 0.1241, 0.0874, 0.6687], ["O", "8f", 0.1951, 0.3312, 0.1753], ["O", "8f", 0.2454, 0.0065, 0.0302]], "relaxed_in": "r²SCAN", "starting_structure": "a guess, made by putting other elements into another crystal's structure, and relaxing or resizing it with learned potentials"}, "values": {"mean_charges_e": {"Sr": 1.67, "Te": 2.31, "O": -1.29}, "mean_basin_volumes_Å3": {"Sr": 17.8, "Te": 22.9, "O": 18.1}}, "ground_state": {"method": "r²SCAN", "program": "our DFT code", "energy_above_hull_meV_per_atom": 40, "magnetic_order": "none"}, "notes_on_the_results": {"notes": ["The basins leave out 12% of the cell, where the density is under 0.001 electrons per bohr³."]}, "run_times": {"this_property": ["Our DFT code, r²SCAN single point with Bader charges (26 atoms, 72 k-points): 19 s on 16 vCPUs (AMD EPYC)."]}}